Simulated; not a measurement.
{"material": "Fd-3m ZnGa₂O₄(110) on F-43m TiNiSn(110)", "family": "junctions of semiconductors and insulators", "design": {"substrate": "TiNiSn", "film": "ZnGa2O4", "fit": 1}, "method": "One abrupt interface between two stoichiometric slabs in vacuum, at 0 K, with the film strained to the substrate. Indices are on the axes of each space group's standard setting. Each crystal was relaxed beforehand in r²SCAN+rVV10 in VASP. The learned potential PET-MAD ranked its faces and endings, and with D3 chose the arrangement, and but for magnetic metals and some other magnets set the film's thinning and inner displacements and each slab's far face, which DFT holds as they are. r²SCAN+rVV10 in our DFT code (PAW, 480 eV, dipole correction) relaxed up to 6 Å on each side of the interface, and the same atoms of each slab alone, for up to three pairs of endings. The values are those of the pair with the highest work of separation less the cost of its two cuts, which is the potential's less what the bare slabs gain in DFT. Band edges are those of the unstrained bulk crystals in HSE06, plus any spin–orbit shift from r²SCAN in VASP, lined up by the atoms' potentials in each slab's middle, and followed to the interface along any field there.", "check_against_measurements": {"summary": "The valence offsets were compared with published measurements on 103 pairs, whatever face was measured, and the conduction offsets on 40, many of them derived from measured gaps. They were 0.91 and 0.93 eV off (root mean square). Half of the valence offsets were within 0.38 eV, but 19 missed by over 1 eV, and the worst by 3.9 eV. Sorted afterwards, those with a face that is said to be made neutral by a partly filled plane, or with a warning of a field, did no better than predicting no change, and those with a gap of over 6 eV were about 1.2 eV off. The work and the dipole are unchecked. About a fifth of the library was added after this comparison: most of its magnets, ordered alloys and semimetals, every crystal of over 24 atoms, and those with Pr, Nd or a noble gas.", "properties": {"valence offset": {"bar": "missed, with a mean error in a change of 0.92 eV, against a bar of 0.35 and 1.76 for predicting no change", "least_change_taken_as_resolved": "0.95 eV"}, "conduction offset": {"bar": "missed, with a mean error in a change of 0.70 eV, against a bar of 0.35 and 1.42 for predicting no change", "least_change_taken_as_resolved": "0.95 eV"}}}, "known_limit": "Our DFT code often warns that a k-mesh, which is shifted off Γ, lacks the crystal's symmetry. For 107 bulk crystals with that warning, the HSE06 gaps were within 0.1 eV of VASP's. Its effect on the slabs is untested.", "warnings": ["Nothing tests how far the two crystals would react in time, or whether this interface could be grown. Other faces, endings or oxygen contents can give very different values."], "caution": "Some of these results are doubtful; see the notes after them.", "substrate": {"formula": "TiNiSn", "space_group": "F-43m", "lattice_lengths_A": [5.893, 5.893, 5.893], "face": "(110)", "cells_in_the_ending": 1, "outer_planes_before_relaxing": "TiNiSn, TiNiSn at 2.1 Å", "on_the_relaxed_bare_face": "each element's outermost atom lies at a depth of 0.0 Å for Sn, 0.3 Å for Ti and 0.3 Å for Ni", "hse06_gap_eV": 0.6, "r2scan_rvv10_gap_without_spin_orbit_coupling_eV": 0.54, "spin_orbit_coupling_included": true, "bare_ionisation_energy_eV": 4.87, "bare_electron_affinity_eV": 4.27}, "film": {"formula": "ZnGa2O4", "space_group": "Fd-3m", "lattice_lengths_A": [8.322, 8.322, 8.322], "face": "(110)", "cells_in_the_ending": 1, "outer_planes_before_relaxing": "GaO₂, Zn₂Ga₂O₄ at 1.6 Å, Ga₂O₄ at 3.1 Å (the cut goes through a plane of Ga₂O₄, and leaves it partly filled, with GaO₂)", "on_the_relaxed_bare_face": "each element's outermost atom lies at a depth of 0.0 Å for O, 0.4 Å for Ga and 1.4 Å for Zn", "note": "The lattice lengths are the unstrained crystal's, and the bare levels the strained film's.", "hse06_gap_eV": 4.42, "r2scan_rvv10_gap_without_spin_orbit_coupling_eV": 3.2, "spin_orbit_coupling_included": true, "bare_ionisation_energy_eV": 8.61, "bare_electron_affinity_eV": 4.19}, "fit": "1 cell of ZnGa₂O₄(110) on 2 of TiNiSn(110), with [1-10] along [001], in 49.1 Å² and 164 atoms; the film is strained by +0.1% and +0.1% in the plane and +0.0% along its normal", "values": {"valence_offset_eV": -2.9, "conduction_offset_eV": 0.92, "work_of_separation_J_per_m2": 2.5, "shortest_distance_across_A": 1.82, "interface_dipole_eV": 0.84, "alignment": "straddling (type I), with the lower conduction edge in TiNiSn and the higher valence edge in TiNiSn"}, "standard_errors": {}, "definitions": {"valence_offset_eV": "The film's valence edge less the substrate's.", "conduction_offset_eV": "The film's conduction edge less the substrate's.", "work_of_separation_J_per_m2": "The energy to part the interface into two relaxed slabs, with the film still strained.", "shortest_distance_across_A": "The shortest distance between an atom of the substrate and one of the film.", "interface_dipole_eV": "How far joining raises the film's levels against the substrate's, from where a common vacuum level puts them."}, "search": ["the learned potential PET-MAD, with D3's dispersion, relaxed 32 placings, and has a work of separation of 2.48 J/m² for this one", "TiNiSn ends, before relaxing and in one cell of its face, in TiNiSn, TiNiSn at 2.1 Å", "ZnGa₂O₄ ends, before relaxing and in one cell of its face, in GaO₂, Zn₂Ga₂O₄ at 1.6 Å, Ga₂O₄ at 3.1 Å (the cut goes through a plane of Ga₂O₄, and leaves it partly filled, with GaO₂)"], "other_endings": [], "bonding": "shortest distance across 1.82 Å (O–Ti, the film's atom first); contacts within 1.17 times their covalent radii and 0.7 Å of both atoms' shortest: O–Ti 4.1 per nm² at 1.82–1.83 Å, Ga–Ni 2.0 per nm² at 2.36 Å, Ga–Sn 2.0 per nm² at 2.83 Å", "structure": {"cell_A": [[0.0, 5.893, 0.0], [-8.334, 0.0, 0.0], [0.0, 0.0, 57.6]], "symbols": "Ti Ni Sn Ti Ni Sn Ti Ni Sn Ti Ni Sn Ti Ni Sn Ti Ni Sn Ti Ni Sn Ti Ni Sn Ti Ni Sn Ti Ni Sn Ti Ni Sn Ti Ni Sn Ti Ni Sn Ti Ni Sn Ti Ni Sn Ti Ni Sn Ti Ni Sn Ti Ni Sn Ti Ni Sn Ti Ni Sn Ti Ni Sn Ti Ni Sn O Ga O Zn Zn Ga Ga O O O O O O Ga Ga O O Zn Zn Ga Ga O O O O O O Ga Ga O O Zn Zn Ga Ga O O O O O O Ga Ga O O Zn Zn Ga Ga O O O O O O Ga Ga O O Zn Zn Ga Ga O O O O O O Ga Ga O O Zn Zn Ga Ga O O O O O O Ga Ga O O Zn Zn Ga Ga O O O O O Ga O", "substrate_atoms": 66, "positions_from_the_learned_potential_A": [[-4.17, 5.79, 7.51], [-2.08, 4.35, 7.5], [-4.17, 2.87, 7.22], [-2.08, 2.94, 9.42], [-4.17, 1.46, 9.45], [-2.08, 0.01, 9.49], [-4.17, 0.0, 11.54], [-2.08, 4.42, 11.54], [-4.17, 2.95, 11.52], [-2.08, 2.95, 13.61], [-4.17, 1.47, 13.61], [-2.08, 0.0, 13.61], [-4.17, 0.0, 15.69], [-2.08, 4.42, 15.69], [-4.17, 2.95, 15.69], [-2.08, 2.95, 17.77], [-4.17, 1.47, 17.77], [-2.08, 0.0, 17.77], [-4.17, 0.0, 19.86], [-2.08, 4.42, 19.86], [-4.17, 2.95, 19.86], [-2.08, 2.95, 21.94], [-4.17, 1.47, 21.94], [-2.08, 0.0, 21.94], [-4.16, 0.0, 24.0], [-2.09, 4.42, 24.02], [-4.16, 2.95, 24.03], [-2.08, 2.96, 26.15], [-4.17, 1.49, 26.14], [-2.09, 0.03, 26.06], [-4.15, 5.82, 28.08], [-2.1, 4.35, 28.12], [-4.19, 2.97, 28.24], [-8.33, 5.79, 7.51], [-6.25, 4.35, 7.5], [-8.33, 2.87, 7.22], [-6.25, 2.94, 9.42], [-8.33, 1.46, 9.45], [-6.25, 0.01, 9.49], [-8.33, 0.0, 11.54], [-6.25, 4.42, 11.54], [-0.0, 2.95, 11.52], [-6.25, 2.95, 13.61], [0.0, 1.47, 13.61], [-6.25, 0.0, 13.61], [0.0, 0.0, 15.69], [-6.25, 4.42, 15.69], [0.0, 2.95, 15.69], [-6.25, 2.95, 17.77], [0.0, 1.47, 17.77], [-6.25, 0.0, 17.77], [0.0, 0.0, 19.86], [-6.25, 4.42, 19.86], [0.0, 2.95, 19.86], [-6.25, 2.95, 21.94], [0.0, 1.47, 21.94], [-6.25, 0.0, 21.94], [-0.0, 0.01, 24.01], [-6.25, 4.41, 23.99], [-0.01, 2.95, 24.02], [-6.26, 2.96, 26.09], [-0.0, 1.49, 26.11], [-6.25, 0.03, 26.01], [-0.04, 5.82, 28.09], [-6.22, 4.51, 28.11], [-8.28, 3.0, 28.18], [-4.77, 0.55, 50.38], [-6.46, 0.54, 49.96], [-0.02, 0.54, 50.0], [-3.45, 0.54, 48.99], [-5.7, 3.48, 48.37], [-0.4, 5.09, 48.6], [-0.4, 1.88, 48.59], [-6.72, 1.93, 48.62], [-2.23, 2.06, 48.67], [-6.72, 5.04, 48.63], [-2.23, 4.92, 48.68], [-0.15, 0.54, 47.23], [-0.35, 3.49, 47.49], [-2.41, 3.49, 47.42], [-6.52, 0.54, 47.15], [-4.57, 0.54, 47.12], [-4.34, 3.49, 47.11], [-7.61, 3.49, 45.78], [-1.41, 0.54, 45.71], [-4.4, 2.0, 45.77], [-4.4, 4.98, 45.77], [-2.46, 4.8, 45.78], [-6.42, 5.07, 45.75], [-2.46, 2.18, 45.78], [-6.42, 1.91, 45.75], [-4.34, 3.49, 44.44], [-4.54, 0.54, 44.44], [-6.53, 0.54, 44.31], [-2.36, 3.49, 44.3], [-0.37, 3.49, 44.17], [-0.18, 0.54, 44.17], [-3.4, 0.54, 42.83], [-5.49, 3.49, 42.83], [-0.27, 4.96, 42.83], [-0.27, 2.01, 42.83], [-6.62, 1.88, 42.83], [-2.26, 2.15, 42.83], [-6.63, 5.1, 42.83], [-2.26, 4.82, 42.83], [-0.18, 0.54, 41.5], [-0.37, 3.49, 41.5], [-2.36, 3.49, 41.36], [-6.52, 0.54, 41.36], [-4.54, 0.54, 41.23], [-4.34, 3.49, 41.23], [-7.56, 3.49, 39.89], [-1.32, 0.54, 39.89], [-4.44, 2.01, 39.89], [-4.44, 4.96, 39.89], [-2.45, 4.83, 39.89], [-6.43, 5.09, 39.89], [-2.46, 2.15, 39.89], [-6.42, 1.88, 39.89], [-4.34, 3.49, 38.55], [-4.54, 0.54, 38.55], [-6.53, 0.54, 38.42], [-2.36, 3.49, 38.42], [-0.37, 3.49, 38.29], [-0.18, 0.54, 38.29], [-3.4, 0.54, 36.95], [-5.49, 3.49, 36.95], [-0.27, 4.96, 36.95], [-0.27, 2.01, 36.95], [-6.62, 1.88, 36.95], [-2.26, 2.15, 36.95], [-6.63, 5.1, 36.95], [-2.26, 4.82, 36.95], [-0.18, 0.54, 35.61], [-0.37, 3.49, 35.61], [-2.36, 3.49, 35.48], [-6.52, 0.54, 35.48], [-4.54, 0.54, 35.34], [-4.34, 3.49, 35.34], [-7.55, 3.49, 34.06], [-1.39, 0.54, 34.1], [-4.43, 2.02, 34.03], [-4.43, 4.95, 34.02], [-2.47, 4.8, 33.97], [-6.41, 5.08, 34.04], [-2.47, 2.17, 33.99], [-6.42, 1.89, 34.0], [-4.39, 3.47, 32.6], [-4.55, 0.53, 32.68], [-6.51, 0.53, 32.62], [-2.44, 3.46, 32.43], [-0.28, 3.47, 32.36], [-0.15, 0.55, 32.52], [-3.22, 0.54, 31.24], [-5.57, 3.45, 31.03], [-0.35, 5.01, 31.27], [-0.32, 1.95, 31.19], [-6.67, 1.81, 30.99], [-2.16, 2.11, 31.13], [-6.66, 5.07, 31.21], [-2.2, 4.83, 31.1], [-0.34, 0.45, 29.83], [-6.27, 0.37, 29.74], [-4.34, 0.97, 29.62]], "relaxed_positions_A": [[-4.17, 5.79, 7.51], [-2.08, 4.35, 7.5], [-4.17, 2.87, 7.22], [-2.08, 2.94, 9.42], [-4.17, 1.46, 9.45], [-2.08, 0.01, 9.49], [-4.17, 0.0, 11.54], [-2.08, 4.42, 11.54], [-4.17, 2.95, 11.52], [-2.08, 2.95, 13.61], [-4.17, 1.47, 13.61], [-2.08, 0.0, 13.61], [-4.17, 0.0, 15.69], [-2.08, 4.42, 15.69], [-4.17, 2.95, 15.69], [-2.08, 2.95, 17.77], [-4.17, 1.47, 17.77], [-2.08, 0.0, 17.77], [-4.17, 0.0, 19.86], [-2.08, 4.42, 19.86], [-4.17, 2.95, 19.86], [-2.08, 2.95, 21.94], [-4.17, 1.47, 21.94], [-2.08, 0.0, 21.94], [-4.16, -0.01, 24.0], [-2.08, 4.43, 24.02], [-4.16, 2.94, 24.04], [-2.06, 2.98, 26.18], [-4.18, 1.49, 26.15], [-2.09, 0.05, 26.06], [-4.18, 5.79, 28.06], [-2.09, 4.36, 28.06], [-4.19, 2.95, 28.22], [-8.33, 5.79, 7.51], [-6.25, 4.35, 7.5], [-8.33, 2.87, 7.22], [-6.25, 2.94, 9.42], [-8.33, 1.46, 9.45], [-6.25, 0.01, 9.49], [-8.33, 0.0, 11.54], [-6.25, 4.42, 11.54], [-0.0, 2.95, 11.52], [-6.25, 2.95, 13.61], [0.0, 1.47, 13.61], [-6.25, 0.0, 13.61], [0.0, 0.0, 15.69], [-6.25, 4.42, 15.69], [0.0, 2.95, 15.69], [-6.25, 2.95, 17.77], [0.0, 1.47, 17.77], [-6.25, 0.0, 17.77], [0.0, 0.0, 19.86], [-6.25, 4.42, 19.86], [0.0, 2.95, 19.86], [-6.25, 2.95, 21.94], [0.0, 1.47, 21.94], [-6.25, 0.0, 21.94], [-0.01, -0.0, 24.02], [-6.25, 4.4, 23.99], [-0.01, 2.94, 24.03], [-6.28, 2.95, 26.12], [-0.0, 1.49, 26.14], [-6.25, 0.02, 26.0], [-0.01, 5.73, 28.06], [-6.22, 4.45, 28.06], [-8.31, 2.91, 28.37], [-4.76, 0.38, 50.42], [-6.45, 0.37, 50.0], [-0.01, 0.37, 50.04], [-3.44, 0.37, 49.03], [-5.69, 3.31, 48.41], [-0.38, 4.92, 48.64], [-0.38, 1.71, 48.64], [-6.71, 1.76, 48.67], [-2.21, 1.89, 48.72], [-6.7, 4.87, 48.67], [-2.21, 4.75, 48.72], [-0.13, 0.37, 47.27], [-0.34, 3.32, 47.54], [-2.4, 3.32, 47.47], [-6.51, 0.37, 47.19], [-4.56, 0.37, 47.16], [-4.33, 3.32, 47.15], [-7.6, 3.32, 45.83], [-1.4, 0.37, 45.75], [-4.39, 1.83, 45.81], [-4.39, 4.8, 45.81], [-2.44, 4.63, 45.83], [-6.41, 4.9, 45.79], [-2.44, 2.0, 45.83], [-6.41, 1.74, 45.79], [-4.33, 3.32, 44.48], [-4.52, 0.37, 44.48], [-6.51, 0.37, 44.35], [-2.34, 3.32, 44.35], [-0.36, 3.32, 44.22], [-0.16, 0.37, 44.22], [-3.38, 0.37, 42.88], [-5.47, 3.32, 42.88], [-0.26, 4.79, 42.88], [-0.26, 1.84, 42.88], [-6.61, 1.71, 42.88], [-2.25, 1.98, 42.88], [-6.61, 4.93, 42.88], [-2.24, 4.65, 42.88], [-0.16, 0.37, 41.54], [-0.36, 3.32, 41.54], [-2.35, 3.32, 41.41], [-6.51, 0.37, 41.41], [-4.52, 0.37, 41.27], [-4.33, 3.32, 41.27], [-7.55, 3.31, 39.94], [-1.31, 0.37, 39.94], [-4.43, 1.84, 39.94], [-4.43, 4.79, 39.94], [-2.44, 4.66, 39.94], [-6.42, 4.92, 39.94], [-2.44, 1.98, 39.94], [-6.41, 1.71, 39.94], [-4.33, 3.32, 38.6], [-4.52, 0.37, 38.6], [-6.51, 0.37, 38.47], [-2.34, 3.32, 38.46], [-0.36, 3.32, 38.33], [-0.16, 0.37, 38.33], [-3.38, 0.37, 36.99], [-5.47, 3.32, 36.99], [-0.26, 4.79, 36.99], [-0.26, 1.84, 36.99], [-6.61, 1.71, 36.99], [-2.25, 1.98, 36.99], [-6.61, 4.93, 36.99], [-2.24, 4.65, 36.99], [-0.16, 0.37, 35.66], [-0.36, 3.32, 35.66], [-2.35, 3.32, 35.52], [-6.51, 0.37, 35.52], [-4.52, 0.37, 35.39], [-4.33, 3.32, 35.39], [-7.55, 3.31, 34.06], [-1.34, 0.37, 34.07], [-4.42, 1.84, 34.07], [-4.42, 4.78, 34.05], [-2.45, 4.63, 34.04], [-6.41, 4.91, 34.1], [-2.45, 1.98, 34.06], [-6.4, 1.72, 34.07], [-4.37, 3.28, 32.68], [-4.54, 0.36, 32.74], [-6.53, 0.37, 32.66], [-2.39, 3.26, 32.48], [-0.27, 3.28, 32.4], [-0.13, 0.42, 32.51], [-3.22, 0.35, 31.28], [-5.58, 3.23, 31.15], [-0.35, 4.84, 31.33], [-0.31, 1.86, 30.98], [-6.6, 1.58, 31.04], [-2.16, 1.9, 31.21], [-6.62, 4.86, 31.27], [-2.21, 4.64, 31.2], [-0.34, 0.14, 29.83], [-6.22, 0.14, 29.81], [-4.3, 0.79, 29.65]], "largest_force_eV_per_A": 0.074}, "notes_on_the_results": {"warnings": ["ZnGa₂O₄'s bare levels, and so the dipole, are those of its partly filled plane, and may be far from a real surface's. So may the line-up, where the crystals hardly bond."]}, "run_times": ["structure search with the learned potential PET-MAD and D3 (164 atoms): 434 s on 16 vCPUs (AMD EPYC).", "r²SCAN+rVV10 potentials and edges of a bulk crystal in our DFT code, 2 runs (3 to 14 atoms): 4 to 7 s each on 16 vCPUs (AMD EPYC).", "HSE06 band edges of a bulk crystal in our DFT code, 2 runs (3 to 14 atoms): 9 to 18 s each on 16 vCPUs (Intel Xeon).", "r²SCAN+rVV10 relaxation of a slab in our DFT code, 3 runs (66 to 164 atoms): 65 to 1,162 s each on 16 vCPUs (AMD EPYC).", "r²SCAN+rVV10 single point of a slab in our DFT code, 3 runs (66 to 164 atoms): 40 to 374 s each on 16 vCPUs (AMD EPYC)."]}